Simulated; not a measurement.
{"series": "Diffusion of W along grain boundaries of Rh (fcc)", "what_changes": "the boundary", "about": "These values are gathered from the members' own records, and the series may have further members that aren't given here. A pair of members is compared in the methods that have both. The methods disagree on it if two put it in opposite orders, each by more than any stated margin, and it's otherwise too close to tell if one is within that margin. Signs are counted likewise. A percentage is null where the mean size is within the margin. Agreement between methods doesn't show that they're right.", "quantities": [{"quantity": "activation energy in the easiest direction, in eV", "methods_and_checks": ["r²SCAN forms and saddles in the DFT code, from a learned potential's search, with the other methods as single points on those structures, scaled to their own lattices. They're at 0 K, with one defect in a small periodic cell. Each activation energy counts from the lowest state in its own cell, so a boundary that binds the mover can have a higher one than the crystal and still carry more. H, B, C, N and O were made to travel only as interstitials. This sort missed its lab check, of activation energies in metals. Differences between guests in one metal were off by 0.41 eV, or 148% of their measured size. Differences between metals' self-diffusion were off by 0.50 eV, or 54% of their measured size. Most guests' measurements are of the triple product, which includes segregation, and were compared with the route's top over the guest in the perfect crystal. The median of three of our higher-energy boundaries stood for a polycrystal. Each was taken in its easiest direction, though a real polycrystal needs the harder ones too."], "members": [{"member": "Σ3 (111)[1-10] symmetric tilt boundary", "r²SCAN": 3.7, "PBEsol": 3.97, "RPBE": 3.47}, {"member": "Σ11 (113)[1-10] symmetric tilt boundary", "r²SCAN": 2.63, "PBEsol": 2.84, "RPBE": 2.47}, {"member": "Σ3 (112)[1-10] symmetric tilt boundary", "r²SCAN": 2.87, "PBEsol": 3.03, "RPBE": 2.68}, {"member": "Σ9 (221)[1-10] symmetric tilt boundary", "r²SCAN": 2.56, "PBEsol": 2.7, "RPBE": 2.36}, {"member": "Σ5 (001) twist boundary", "r²SCAN": 2.33, "PBEsol": 2.45, "RPBE": 2.15}, {"member": "Σ9 (114)[1-10] symmetric tilt boundary", "r²SCAN": 2.81, "PBEsol": 3.12, "RPBE": 2.59}, {"member": "Σ7 (321)[-111] symmetric tilt boundary", "r²SCAN": 2.11, "PBEsol": 2.21, "RPBE": 1.91}, {"member": "Σ5 (210)[001] symmetric tilt boundary", "r²SCAN": 2.21, "PBEsol": 2.43, "RPBE": 2.02}, {"member": "Σ5 (310)[001] symmetric tilt boundary", "note": "For W as an interstitial, or on a site beside an interstitial Rh atom, at the boundary: its highest hop along [001] moves 7 atoms at once, by 9.6 Å in all, in a cell only 9.7 Å wide, so its barrier may depend on that width.", "r²SCAN": 1.7, "PBEsol": 1.8, "RPBE": 1.54}], "agreement": {"margin": 0.05, "all methods": {"on_each_member's_sign": {"agree": 9, "disagree": 0}, "on_each_pair's_order": {"agree": 34, "disagree": 1, "too_close_to_tell": 1}}, "PBEsol against r²SCAN": {"on_each_member's_sign": {"agree": 9, "disagree": 0}, "on_each_pair's_order": {"agree": 34, "disagree": 1, "too_close_to_tell": 1}, "mean_difference": 0.181, "mean_absolute_difference_as_percent_of_the_mean_size": 7.1, "mean_absolute_difference_in_changes_between_members_as_percent_of_their_mean_size": 13.8}, "RPBE against r²SCAN": {"on_each_member's_sign": {"agree": 9, "disagree": 0}, "on_each_pair's_order": {"agree": 36, "disagree": 0}, "mean_difference": -0.192, "mean_absolute_difference_as_percent_of_the_mean_size": 7.5, "mean_absolute_difference_in_changes_between_members_as_percent_of_their_mean_size": 4.3}}}, {"quantity": "segregation energy of the lowest state, in eV (negative where it's bound)", "methods_and_checks": ["r²SCAN forms and saddles in the DFT code, from a learned potential's search, with the other methods as single points on those structures, scaled to their own lattices. They're at 0 K, with one defect in a small periodic cell. Each activation energy counts from the lowest state in its own cell, so a boundary that binds the mover can have a higher one than the crystal and still carry more. H, B, C, N and O were made to travel only as interstitials. This sort missed its lab check, of activation energies in metals. Differences between guests in one metal were off by 0.41 eV, or 148% of their measured size. Differences between metals' self-diffusion were off by 0.50 eV, or 54% of their measured size. Most guests' measurements are of the triple product, which includes segregation, and were compared with the route's top over the guest in the perfect crystal. The median of three of our higher-energy boundaries stood for a polycrystal. Each was taken in its easiest direction, though a real polycrystal needs the harder ones too."], "members": [{"member": "Σ3 (111)[1-10] symmetric tilt boundary", "r²SCAN": -0.06, "PBEsol": -0.07, "RPBE": -0.05}, {"member": "Σ11 (113)[1-10] symmetric tilt boundary", "r²SCAN": 0.0, "PBEsol": -0.01, "RPBE": 0.0}, {"member": "Σ3 (112)[1-10] symmetric tilt boundary", "r²SCAN": -0.06, "PBEsol": -0.07, "RPBE": -0.05}, {"member": "Σ9 (221)[1-10] symmetric tilt boundary", "r²SCAN": -0.17, "PBEsol": -0.17, "RPBE": -0.15}, {"member": "Σ5 (001) twist boundary", "r²SCAN": -0.17, "PBEsol": -0.18, "RPBE": -0.15}, {"member": "Σ9 (114)[1-10] symmetric tilt boundary", "r²SCAN": -0.18, "PBEsol": -0.19, "RPBE": -0.14}, {"member": "Σ7 (321)[-111] symmetric tilt boundary", "r²SCAN": -0.03, "PBEsol": -0.03, "RPBE": -0.03}, {"member": "Σ5 (210)[001] symmetric tilt boundary", "r²SCAN": -0.06, "PBEsol": -0.08, "RPBE": -0.06}, {"member": "Σ5 (310)[001] symmetric tilt boundary", "note": "For W as an interstitial, or on a site beside an interstitial Rh atom, at the boundary: its highest hop along [001] moves 7 atoms at once, by 9.6 Å in all, in a cell only 9.7 Å wide, so its barrier may depend on that width.", "r²SCAN": -0.22, "PBEsol": -0.22, "RPBE": -0.2}], "agreement": {"margin": 0.05, "all methods": {"on_each_member's_sign": {"agree": 5, "disagree": 0, "too_close_to_tell": 4}, "on_each_pair's_order": {"agree": 21, "disagree": 0, "too_close_to_tell": 15}}, "PBEsol against r²SCAN": {"on_each_member's_sign": {"agree": 7, "disagree": 0, "too_close_to_tell": 2}, "on_each_pair's_order": {"agree": 23, "disagree": 0, "too_close_to_tell": 13}, "mean_difference": -0.00778, "mean_absolute_difference_as_percent_of_the_mean_size": 7.4, "mean_absolute_difference_in_changes_between_members_as_percent_of_their_mean_size": 7.8}, "RPBE against r²SCAN": {"on_each_member's_sign": {"agree": 5, "disagree": 0, "too_close_to_tell": 4}, "on_each_pair's_order": {"agree": 21, "disagree": 0, "too_close_to_tell": 15}, "mean_difference": 0.0133, "mean_absolute_difference_as_percent_of_the_mean_size": 12.6, "mean_absolute_difference_in_changes_between_members_as_percent_of_their_mean_size": 16.3}}}, {"quantity": "activation energy in the easiest direction less the perfect crystal's, in eV", "methods_and_checks": ["r²SCAN forms and saddles in the DFT code, from a learned potential's search, with the other methods as single points on those structures, scaled to their own lattices. They're at 0 K, with one defect in a small periodic cell. Each activation energy counts from the lowest state in its own cell, so a boundary that binds the mover can have a higher one than the crystal and still carry more. H, B, C, N and O were made to travel only as interstitials. This sort missed its lab check, of activation energies in metals. Differences between guests in one metal were off by 0.41 eV, or 148% of their measured size. Differences between metals' self-diffusion were off by 0.50 eV, or 54% of their measured size. Most guests' measurements are of the triple product, which includes segregation, and were compared with the route's top over the guest in the perfect crystal. The median of three of our higher-energy boundaries stood for a polycrystal. Each was taken in its easiest direction, though a real polycrystal needs the harder ones too."], "members": [{"member": "Σ3 (111)[1-10] symmetric tilt boundary", "r²SCAN": -0.47, "PBEsol": -0.46, "RPBE": -0.43}, {"member": "Σ11 (113)[1-10] symmetric tilt boundary", "r²SCAN": -1.54, "PBEsol": -1.6, "RPBE": -1.44}, {"member": "Σ3 (112)[1-10] symmetric tilt boundary", "r²SCAN": -1.31, "PBEsol": -1.41, "RPBE": -1.22}, {"member": "Σ9 (221)[1-10] symmetric tilt boundary", "r²SCAN": -1.62, "PBEsol": -1.73, "RPBE": -1.54}, {"member": "Σ5 (001) twist boundary", "r²SCAN": -1.84, "PBEsol": -1.99, "RPBE": -1.76}, {"member": "Σ9 (114)[1-10] symmetric tilt boundary", "r²SCAN": -1.36, "PBEsol": -1.31, "RPBE": -1.31}, {"member": "Σ7 (321)[-111] symmetric tilt boundary", "r²SCAN": -2.06, "PBEsol": -2.23, "RPBE": -1.99}, {"member": "Σ5 (210)[001] symmetric tilt boundary", "r²SCAN": -1.96, "PBEsol": -2.01, "RPBE": -1.88}, {"member": "Σ5 (310)[001] symmetric tilt boundary", "note": "For W as an interstitial, or on a site beside an interstitial Rh atom, at the boundary: its highest hop along [001] moves 7 atoms at once, by 9.6 Å in all, in a cell only 9.7 Å wide, so its barrier may depend on that width.", "r²SCAN": -2.48, "PBEsol": -2.64, "RPBE": -2.36}], "agreement": {"margin": 0.05, "all methods": {"on_each_member's_sign": {"agree": 9, "disagree": 0}, "on_each_pair's_order": {"agree": 34, "disagree": 1, "too_close_to_tell": 1}}, "PBEsol against r²SCAN": {"on_each_member's_sign": {"agree": 9, "disagree": 0}, "on_each_pair's_order": {"agree": 34, "disagree": 0, "too_close_to_tell": 2}, "mean_difference": -0.0822, "mean_absolute_difference_as_percent_of_the_mean_size": 5.9, "mean_absolute_difference_in_changes_between_members_as_percent_of_their_mean_size": 13.9}, "RPBE against r²SCAN": {"on_each_member's_sign": {"agree": 9, "disagree": 0}, "on_each_pair's_order": {"agree": 35, "disagree": 0, "too_close_to_tell": 1}, "mean_difference": 0.0789, "mean_absolute_difference_as_percent_of_the_mean_size": 4.8, "mean_absolute_difference_in_changes_between_members_as_percent_of_their_mean_size": 4.3}}}, {"quantity": "activation energy of that mover's dilute flux in the easiest direction less the perfect crystal's, in eV (with the segregation energy counted)", "methods_and_checks": ["r²SCAN forms and saddles in the DFT code, from a learned potential's search, with the other methods as single points on those structures, scaled to their own lattices. They're at 0 K, with one defect in a small periodic cell. Each activation energy counts from the lowest state in its own cell, so a boundary that binds the mover can have a higher one than the crystal and still carry more. H, B, C, N and O were made to travel only as interstitials. This sort missed its lab check, of activation energies in metals. Differences between guests in one metal were off by 0.41 eV, or 148% of their measured size. Differences between metals' self-diffusion were off by 0.50 eV, or 54% of their measured size. Most guests' measurements are of the triple product, which includes segregation, and were compared with the route's top over the guest in the perfect crystal. The median of three of our higher-energy boundaries stood for a polycrystal. Each was taken in its easiest direction, though a real polycrystal needs the harder ones too."], "members": [{"member": "Σ3 (111)[1-10] symmetric tilt boundary", "r²SCAN": -0.53, "PBEsol": -0.53, "RPBE": -0.49}, {"member": "Σ11 (113)[1-10] symmetric tilt boundary", "r²SCAN": -1.54, "PBEsol": -1.61, "RPBE": -1.44}, {"member": "Σ3 (112)[1-10] symmetric tilt boundary", "r²SCAN": -1.36, "PBEsol": -1.48, "RPBE": -1.27}, {"member": "Σ9 (221)[1-10] symmetric tilt boundary", "r²SCAN": -1.78, "PBEsol": -1.91, "RPBE": -1.69}, {"member": "Σ5 (001) twist boundary", "r²SCAN": -2.0, "PBEsol": -2.17, "RPBE": -1.91}, {"member": "Σ9 (114)[1-10] symmetric tilt boundary", "r²SCAN": -1.54, "PBEsol": -1.5, "RPBE": -1.45}, {"member": "Σ7 (321)[-111] symmetric tilt boundary", "r²SCAN": -2.09, "PBEsol": -2.26, "RPBE": -2.02}, {"member": "Σ5 (210)[001] symmetric tilt boundary", "r²SCAN": -2.02, "PBEsol": -2.09, "RPBE": -1.94}, {"member": "Σ5 (310)[001] symmetric tilt boundary", "note": "For W as an interstitial, or on a site beside an interstitial Rh atom, at the boundary: its highest hop along [001] moves 7 atoms at once, by 9.6 Å in all, in a cell only 9.7 Å wide, so its barrier may depend on that width.", "r²SCAN": -2.7, "PBEsol": -2.86, "RPBE": -2.55}], "agreement": {"margin": 0.05, "all methods": {"on_each_member's_sign": {"agree": 9, "disagree": 0}, "on_each_pair's_order": {"agree": 33, "disagree": 0, "too_close_to_tell": 3}}, "PBEsol against r²SCAN": {"on_each_member's_sign": {"agree": 9, "disagree": 0}, "on_each_pair's_order": {"agree": 33, "disagree": 0, "too_close_to_tell": 3}, "mean_difference": -0.0944, "mean_absolute_difference_as_percent_of_the_mean_size": 6.0, "mean_absolute_difference_in_changes_between_members_as_percent_of_their_mean_size": 12.9}, "RPBE against r²SCAN": {"on_each_member's_sign": {"agree": 9, "disagree": 0}, "on_each_pair's_order": {"agree": 34, "disagree": 0, "too_close_to_tell": 2}, "mean_difference": 0.0889, "mean_absolute_difference_as_percent_of_the_mean_size": 5.1, "mean_absolute_difference_in_changes_between_members_as_percent_of_their_mean_size": 4.5}}}]}